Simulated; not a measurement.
{"property": "local vibrational modes of a defect", "host": "β-Si₃N₄", "formula": "Si3N4", "defect": "C on a site of Si paired with C on a site of Si", "symbol": "C_Si–C_Si", "charge": "-4", "space_group_of_the_host": "P6_3/m", "series": ["Local modes of C on a site of Si paired with another defect, in β-Si₃N₄", "Local modes of C_Si–C_Si in β-Si₃N₄, by charge", "Local modes of C_Si–C_Si(-4) across hosts"], "method": "Every value is calculated by DFT, and not measured, in the plane-wave PAW program VASP 6.6.1, and is in the meta-GGA r²SCAN unless it's under another method's name. The cell has 84 sites, on the lattice of r²SCAN in our DFT code, with one mean-value k-point, a cutoff of 500 eV and the PAW files C_GW_new, N_GW_new and Si. Its charge has a uniform background, and its forces no correction for that. Each run began with a rough one in PBEsol, from neutral atoms, whose mismatch in charge can set off a BRMIX warning there. The form and spin that it starts from were the lowest at this charge in HSE06, in a search of many sites, shapes and spins in our DFT code, on an earlier build, in which this charge is stable for some Fermi levels. That leaves out states whose carrier spreads into the host's bands. Such a search misses a lower form in about 4% of cases. r²SCAN relaxed that start, and moved each light atom (C#1 and C#2) by ±0.02 Å along three axes. The other force constants began as the perfect supercell's in r²SCAN, with guessed springs for new bonds. Those that a local mode needs were then calculated, by further moves along it, until at least 95% of it lay along calculated moves. That analysis is by our own code. To compare methods, the screened hybrid HSE06 and the GGAs PBEsol and RPBE were each set to relax the defect in that cell, and to move it there along the highest of those modes, up to three (only the highest of a degenerate set), allowing for a small change in their shape. All keep that one lattice. Each method's own would change its values. There is no dispersion term, spin–orbit coupling, temperature or zero-point expansion of the lattice.", "lab_check": "For modes of heavier atoms, r²SCAN passed a check against 45 measured lines in semiconductors, with none in an oxide. It found no mode for one. Its harmonic values of the rest were 2.0% off on average and 9% at worst, and its changes between defects in one host were 8% off, with the right sign in 269 of the 270 that were over 3%. HSE06 was about 2% off, and PBEsol and RPBE 3 to 4% too low. Over both H and heavier atoms, 45 isotope shifts were 4.6% off. Most of the measured lines were read in abstracts, reviews and tables, and no mode in a gap of the host's bands was among them.", "known_error": "In 95 defects in oxides, nitrides and other crystals with wide gaps, a cell of about twice this size changed local modes by 0.5% on average and 2.6% at most, but for one that relaxed otherwise. A 2×2×2 k-mesh changed those of about 120 defects by 0.2% on average and 3% at most. Harder PAW files at 950 eV changed 115 defects' modes by 0.5% on average and 7% at most. Moving every atom changed three defects' by at most 0.2%. A mode near a band's edge can count as local in one cell and not in another, and one can be missed if it's weakly localised, above all in a gap, or if it lies mostly on a displaced neighbour. Under 1,000 cm⁻¹ HSE06's values, which come from its forces, are now and then rough. ", "definitions": "A local mode here lies outside the perfect crystal's phonon bands (over 1% above their top, or in a gap and 2.5% clear of them), and has at least 30% of its kinetic energy on the light atoms and their neighbours. The defect's other atoms may have modes of their own, which are given apart, and only where they were calculated and lie over 2% above the bands. The point group is that of the atoms within about 3 Å of the defect, to 0.05 Å. Modes that it makes degenerate are given as one, at their mean, since the cell's shape and its k-points can split them, and can lower the point group too. Wavenumbers are harmonic unless they're called anharmonic, and are for each element's commonest isotope. Whether a mode shows in infrared absorption or Raman scattering isn't calculated. A light atom's force constants and own wavenumbers are with every other atom held, along its three principal axes, and aren't lines of a spectrum. Its quartiles are those of the wavenumbers among which its kinetic energy along that axis is shared once all atoms move. Inside the host's bands these are rough, since they rest mostly on the perfect crystal's force constants, and are no sharp lines. A small v is a vacancy.", "notes": ["In the search r²SCAN preferred a somewhat different structure, so in r²SCAN this one may be metastable.", "The calculated moves show that the defect has a further mode above the host's bands. It has no value here, as it lies mostly on other atoms, or wasn't calculated in full."], "structure_in_r²SCAN": {"shape": "One C lies 0.67 Å from a 3-fold site of N, with 1 N at 1.19 Å and 1 C at 1.31 Å. One C lies between the sites, with 1 C at 1.31 Å and 2 N at 1.43 Å. A 4-fold site of Si is empty, 1.50 Å from the C and 1.91 Å from the C. A 4-fold site of Si is empty, 1.49 Å from the C and 1.92 Å from the C. The two empty sites are 2.91 Å apart. Those two atoms are 1.31 Å apart.", "point_group": "C1, but within 0.15 Å of Cs", "atoms_Å": {"C#1": "0.000 0.000 0.000", "C#2": "0.927 -0.920 -0.011", "N#3": "-0.759 0.916 -0.014", "N#4": "1.393 -1.472 1.218", "N#5": "1.375 -1.437 -1.264", "Si#6": "1.002 -3.128 1.433", "Si#7": "1.006 -3.104 -1.446", "Si#8": "2.880 -0.638 -1.442", "Si#9": "-0.446 2.575 -0.008"}, "largest_force_left_eV/Å": 0.01}, "electrons_in_r²SCAN": {"net_spin_μB": 0, "least_gap_within_one_spin_at_the_k_point_eV": 3.74, "energies_of_other_net_spins_above_it_unrelaxed_eV": {"2 μB": 3.33}}, "top_of_the_host's_phonon_bands_in_r²SCAN": "1121 cm⁻¹, from the force constants of a perfect cell of 168 sites. Those lack the long-range field of the longest longitudinal optical waves, which may lie higher, or in a gap. Without that field a gap among the optical bands can also close, and a mode in it then isn't listed.", "local_modes": [{"r²SCAN_wavenumber_cm⁻¹": 2244, "degeneracy": 1, "lies": "100% above the host's phonon bands", "motion": "C#1 moves to and fro between N#3 and C#2, lengthening one distance as it shortens the other: an asymmetric stretch.", "shares_of_its_kinetic_energy": {"C#1": 0.66, "N#3": 0.26, "C#2": 0.08}, "moves_for_a_longest_of_1": {"C#1": "0.64 -0.77 0.00", "C#2": "-0.22 0.28 0.00", "N#3": "-0.34 0.48 -0.01"}, "changes_of_bonds_with_those_moves": {"C#1–N#3": 1.58, "C#1–C#2": -1.35, "C#2–N#4": 0.2, "C#2–N#5": 0.19}, "direction_of_C#1's_move": "90° from the c axis", "isotopes_in_r²SCAN": [{"change": "¹³C in place of ¹²C at C#1 and C#2", "wavenumber_cm⁻¹": 2179, "shift_cm⁻¹": -64.4}, {"change": "¹⁵N in place of ¹⁴N at N#3", "wavenumber_cm⁻¹": 2225, "shift_cm⁻¹": -19.0}], "by_method_cm⁻¹": {"r²SCAN": 2244, "HSE06": 2276, "PBEsol": 2185, "RPBE": 2173, "r²SCAN on a shifted 2×2×2 k-mesh": 2249}, "methods'_range_as_%_of_their_mean": 4.6}, {"r²SCAN_wavenumber_cm⁻¹": 1453, "degeneracy": 1, "lies": "30% above the host's phonon bands", "shares_of_its_kinetic_energy": {"C#2": 0.64, "N#3": 0.29, "N#4": 0.03, "N#5": 0.03}, "moves_for_a_longest_of_1": {"C#1": "-0.06 0.02 0.01", "C#2": "0.66 -0.75 0.00", "N#3": "-0.32 0.54 -0.01", "N#4": "-0.07 0.14 -0.13", "N#5": "-0.06 0.13 0.13", "Si#9": "-0.01 -0.06 0.00"}, "changes_of_bonds_with_those_moves": {"C#1–N#3": 0.56, "C#1–C#2": 1.06, "C#2–N#4": -0.7, "C#2–N#5": -0.66}, "direction_of_C#2's_move": "90° from the c axis", "isotopes_in_r²SCAN": [{"change": "¹³C in place of ¹²C at C#1 and C#2", "wavenumber_cm⁻¹": 1416, "shift_cm⁻¹": -36.7}, {"change": "¹⁵N in place of ¹⁴N at N#3", "wavenumber_cm⁻¹": 1439, "shift_cm⁻¹": -14.4}], "by_method_cm⁻¹": {"r²SCAN": 1453, "HSE06": 1479, "PBEsol": 1415, "RPBE": 1402, "r²SCAN on a shifted 2×2×2 k-mesh": 1453}, "methods'_range_as_%_of_their_mean": 5.3}, {"r²SCAN_wavenumber_cm⁻¹": 1178, "degeneracy": 1, "lies": "5% above the host's phonon bands, but so near them that the longest longitudinal optical waves, which the cell lacks, may reach it", "shares_of_its_kinetic_energy": {"C#2": 0.54, "N#4": 0.2, "N#5": 0.19}, "moves_for_a_longest_of_1": {"C#2": "0.00 0.00 1.00", "N#4": "-0.13 0.31 -0.45", "N#5": "0.12 -0.30 -0.45", "Si#8": "0.05 0.03 0.01"}, "changes_of_bonds_with_those_moves": {"C#2–N#4": -1.41, "C#2–N#5": 1.41}, "direction_of_C#2's_move": "0° from the c axis", "isotopes_in_r²SCAN": [{"change": "¹³C in place of ¹²C at C#1 and C#2", "wavenumber_cm⁻¹": 1153, "shift_cm⁻¹": -24.3}], "by_method_cm⁻¹": {"r²SCAN": 1178, "HSE06": 1229, "PBEsol": 1183, "RPBE": 1160, "r²SCAN on a shifted 2×2×2 k-mesh": 1178}, "methods'_range_as_%_of_their_mean": 5.8}, {"r²SCAN_wavenumber_cm⁻¹": 781, "degeneracy": 1, "lies": "in the gap between the host's phonon bands, from 735 to 854 cm⁻¹", "motion": "It's mostly a motion of other atoms, with under a tenth of its kinetic energy on C#1 and C#2.", "shares_of_its_kinetic_energy": {"Si#9": 0.25, "N#3": 0.23, "N#5": 0.07, "N#4": 0.07, "C#2": 0.07, "C#1": 0.02, "Si#6": 0.02, "Si#7": 0.02}, "moves_for_a_longest_of_1": {"C#1": "0.17 -0.30 0.03", "C#2": "0.28 -0.51 0.00", "N#3": "-0.65 -0.76 -0.01", "N#4": "0.20 -0.22 0.46", "N#5": "0.23 -0.22 -0.45", "Si#6": "-0.07 0.19 -0.09", "Si#7": "-0.05 0.19 0.09", "Si#8": "-0.12 -0.07 0.07", "Si#9": "0.09 0.73 0.03"}, "changes_of_bonds_with_those_moves": {"C#1–N#3": 0.17, "C#1–C#2": 0.23, "C#2–N#4": 0.26, "C#2–N#5": 0.28}, "isotopes_in_r²SCAN": [{"change": "¹³C in place of ¹²C at C#1 and C#2", "wavenumber_cm⁻¹": 779, "shift_cm⁻¹": -2.9}]}, {"r²SCAN_wavenumber_cm⁻¹": 754, "degeneracy": 1, "lies": "in the gap between the host's phonon bands, from 735 to 854 cm⁻¹, but so near them that the longest longitudinal optical waves, which the cell lacks, may reach it", "shares_of_its_kinetic_energy": {"N#5": 0.21, "N#4": 0.17, "C#1": 0.11, "C#2": 0.1, "Si#7": 0.09, "Si#8": 0.08, "Si#6": 0.06}, "moves_for_a_longest_of_1": {"C#1": "0.01 -0.02 -0.78", "C#2": "0.02 -0.04 0.75", "N#3": "-0.03 -0.02 0.17", "N#4": "0.68 -0.53 0.30", "N#5": "-0.78 0.61 0.12", "Si#6": "-0.03 0.37 -0.11", "Si#7": "0.01 -0.45 -0.04", "Si#8": "0.41 0.15 -0.02", "Si#9": "0.01 0.02 -0.06"}, "isotopes_in_r²SCAN": [{"change": "¹³C in place of ¹²C at C#1 and C#2", "no_value": "It then mixes with other modes, or no longer counts as local."}]}], "modes_above_the_bands_on_the_defect's_other_atoms": [{"r²SCAN_wavenumber_cm⁻¹": 1268, "atom_with_the_largest_share": "N (60%), 3.1 Å from the nearest light atom, with Si at 1.62 Å and Si at 1.62 Å"}], "light_atoms_in_r²SCAN": [{"atom": "C#1", "neighbours_Å": {"N#3": 1.189, "C#2": 1.306}, "angle_between_them_°": 174, "principal_axes": [{"axis": "-0.64 0.77 0.00", "force_constant_eV/Å²": 151.7, "own_wavenumber_cm⁻¹": 1854, "quartiles_cm⁻¹": [870, 2240, 2240]}, {"axis": "0.02 0.02 1.00", "force_constant_eV/Å²": 10.5, "own_wavenumber_cm⁻¹": 487, "quartiles_cm⁻¹": [320, 450, 570]}, {"axis": "0.77 0.64 -0.03", "force_constant_eV/Å²": 7.59, "own_wavenumber_cm⁻¹": 415, "quartiles_cm⁻¹": [370, 430, 460]}]}, {"atom": "C#2", "neighbours_Å": {"C#1": 1.306, "N#4": 1.426, "N#5": 1.427}, "principal_axes": [{"axis": "-0.65 0.76 0.00", "force_constant_eV/Å²": 81.5, "own_wavenumber_cm⁻¹": 1359, "quartiles_cm⁻¹": [780, 1450, 1450]}, {"axis": "0.00 0.00 -1.00", "force_constant_eV/Å²": 40.7, "own_wavenumber_cm⁻¹": 960, "quartiles_cm⁻¹": [560, 1180, 1180]}, {"axis": "0.76 0.65 0.00", "force_constant_eV/Å²": 10.7, "own_wavenumber_cm⁻¹": 492, "quartiles_cm⁻¹": [470, 480, 500]}]}], "bonds_by_method_Å": {"C#1–N#3": {"r²SCAN": 1.189, "HSE06": 1.185, "PBEsol": 1.198, "RPBE": 1.201, "r²SCAN on a shifted 2×2×2 k-mesh": 1.189}, "C#2–C#1": {"r²SCAN": 1.306, "HSE06": 1.307, "PBEsol": 1.319, "RPBE": 1.319, "r²SCAN on a shifted 2×2×2 k-mesh": 1.306}}, "host_crystal": {"primitive_cell_Å": ["0.0000 0.0000 -2.9061", "3.8027 -6.5865 0.0000", "-7.6055 0.0000 0.0000"], "supercell_matrices": {"84 sites": [[2, 1, 0], [2, -1, -1], [-2, 0, -1]]}}, "run_times": ["r²SCAN relaxation, force constants and local modes, in VASP, in the small cell (84 atoms): 3,365 s on 16 vCPUs (AMD EPYC).", "HSE06 relaxation and displacements, in VASP, in the small cell (84 atoms): 1,506 s on 16 vCPUs (AMD EPYC).", "PBEsol relaxation and displacements, in VASP, in the small cell (84 atoms): 391 s on 16 vCPUs (AMD EPYC).", "RPBE relaxation and displacements, in VASP, in the small cell (84 atoms): 449 s on 16 vCPUs (AMD EPYC).", "r²SCAN relaxation and displacements, in VASP, in the small cell, on a 2×2×2 k-mesh (84 atoms): 1,284 s on 16 vCPUs (Intel Xeon).", "r²SCAN single point at another spin, in VASP, in the small cell (84 atoms): 120 s on 16 vCPUs (AMD EPYC)."]}